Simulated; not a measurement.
{"series": "The 180° wall on (010), with the tetragonal pattern reversed and the polar layers in register, which is locally Pbca, moving so that the threefold oxygens pass through the cations' plane, into the next tetrahedron along c, in bulk ZrO₂ that is strained across its polar axis", "what_changes": "the strain along a", "about": "These values are gathered from the members' own records, and the series may have further members that aren't given here. A pair of members is compared in the methods that have both. The methods disagree on it if two put it in opposite orders, each by more than any stated margin, and it's otherwise too close to tell if one is within that margin. Signs are counted likewise. A percentage is null where the mean size is within the margin. Agreement between methods doesn't show that they're right.", "quantities": [{"quantity": "the wall's energy, in mJ/m²", "methods_and_checks": ["Plane-wave PAW DFT at 0 K in the DFT code. r²SCAN+rVV10, r²SCAN and PBEsol each have their own structures, and the LDA and HSE06 are single points on the first's, scaled to their own lattices. No directly measured wall energy was found to check these against."], "members": [{"member": "0%", "r²SCAN+rVV10": -22.6, "r²SCAN": -10.8, "PBEsol": -16.9, "LDA": -25.5, "HSE06": -3.7}, {"member": "+3%", "r²SCAN+rVV10": 18.7, "r²SCAN": 41.8, "PBEsol": 18.1, "LDA": -7.0, "HSE06": 54.1}], "agreement": {"margin": 2.0, "all methods": {"on_each_member's_sign": {"agree": 1, "disagree": 1}, "on_each_pair's_order": {"agree": 1, "disagree": 0}}, "r²SCAN against r²SCAN+rVV10": {"on_each_member's_sign": {"agree": 2, "disagree": 0}, "on_each_pair's_order": {"agree": 1, "disagree": 0}, "mean_difference": 17.4, "mean_absolute_difference_as_percent_of_the_mean_size": 84.5, "mean_absolute_difference_in_changes_between_members_as_percent_of_their_mean_size": 27.4}, "PBEsol against r²SCAN+rVV10": {"on_each_member's_sign": {"agree": 2, "disagree": 0}, "on_each_pair's_order": {"agree": 1, "disagree": 0}, "mean_difference": 2.55, "mean_absolute_difference_as_percent_of_the_mean_size": 15.3, "mean_absolute_difference_in_changes_between_members_as_percent_of_their_mean_size": 15.3}, "LDA against r²SCAN+rVV10": {"on_each_member's_sign": {"agree": 1, "disagree": 1}, "on_each_pair's_order": {"agree": 1, "disagree": 0}, "mean_difference": -14.3, "mean_absolute_difference_as_percent_of_the_mean_size": 69.2, "mean_absolute_difference_in_changes_between_members_as_percent_of_their_mean_size": 55.2}, "HSE06 against r²SCAN+rVV10": {"on_each_member's_sign": {"agree": 2, "disagree": 0}, "on_each_pair's_order": {"agree": 1, "disagree": 0}, "mean_difference": 27.2, "mean_absolute_difference_as_percent_of_the_mean_size": 131.5, "mean_absolute_difference_in_changes_between_members_as_percent_of_their_mean_size": 40.0}}}, {"quantity": "the barrier to one step of the whole wall, in mJ/m²", "methods_and_checks": ["Plane-wave PAW DFT at 0 K in the DFT code. r²SCAN+rVV10, r²SCAN and PBEsol each have their own structures, and the LDA and HSE06 are single points on the first's, scaled to their own lattices. These barriers are for a periodic cell, and none has been checked against a measurement. In AlN eight defects' effects on one changed by 100% of their mean size, on average, in a cell of twice the area."], "members": [{"member": "0%", "note": "The barrier counts from the wall's own form, and a band can pass a monoclinic layer that lies lower than its images show.", "PBEsol": 186.5, "LDA": 199.5, "HSE06": 219.7}, {"member": "+3%", "note": "The barrier counts from the wall's own form, and a band can pass a monoclinic layer that lies lower than its images show.", "r²SCAN+rVV10": 185.7, "r²SCAN": 200.0, "LDA": 183.4, "HSE06": 231.8}]}]}